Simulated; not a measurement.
{"series": "Vacancies, alone or with a guest, diffusing along the coincidence interface of C54 TiSi2(001) with Ta-terminated WC-type TaN(0001)", "what_changes": "the moving element", "about": "These values are gathered from the members' own records, and the series may have further members that aren't given here. A pair of members is compared in the methods that have both. The methods disagree on it if two put it in opposite orders, each by more than any stated margin, and it's otherwise too close to tell if one is within that margin. Signs are counted likewise. A percentage is null where the mean size is within the margin. Agreement between methods doesn't show that they're right.", "quantities": [{"quantity": "migration barrier in the easiest direction, in eV", "methods_and_checks": ["r²SCAN forms and saddles in the DFT code, from a learned potential's search, with the other methods as single points on those structures, scaled to their own lattices. They're at 0 K, with one defect in a small periodic cell. Each migration barrier counts from the lowest state in its own cell, so an interface that binds the mover can have a higher one than the crystal and still carry more. A migration barrier leaves out the cost of forming the defect. Antisites weren't sought beside a guest, while one of the host's own defects stands for any small group that was found with that atom less or more. Guests weren't tried inside the liner or cap. This sort missed its lab check, of activation energies along wires' interfaces. Differences between liners or caps were off by 0.39 eV, or 128% of their measured size. Real liners and caps are often amorphous, and ours are crystals."], "members": [{"member": "the Si vacancy", "note": "For the Si vacancy, at the interface: in r²SCAN, the cell without the defect is magnetic, which may be an artefact.", "r²SCAN": 0.84, "PBEsol": 0.28, "RPBE": 0.49}, {"member": "S in place of Si, with one Si vacancy", "note": "For S in place of Si, with one Si vacancy, at the interface: in r²SCAN, the cell without the defect is magnetic, which may be an artefact.", "r²SCAN": 3.43, "PBEsol": 3.42, "RPBE": 3.13}, {"member": "As in place of Si, with one Si vacancy", "note": "For As in place of Si, with one Si vacancy, at the interface: in r²SCAN, the cell without the defect is magnetic, which may be an artefact.", "r²SCAN": 2.48, "PBEsol": 2.48, "RPBE": 2.27}, {"member": "Sb in place of Si, with one Si vacancy", "note": "For Sb in place of Si, with one Si vacancy, at the interface: in r²SCAN, the cell without the defect is magnetic, which may be an artefact. For Sb in place of Si, with one Si vacancy, at the interface: the final single point at its highest point along [110] is magnetic, which lowers it by 0.07 eV in r²SCAN, and it wasn't relaxed in that state.", "r²SCAN": 2.47, "PBEsol": 2.5, "RPBE": 2.35}], "agreement": {"margin": 0.05, "all methods": {"on_each_member's_sign": {"agree": 4, "disagree": 0}, "on_each_pair's_order": {"agree": 5, "disagree": 0, "too_close_to_tell": 1}}, "PBEsol against r²SCAN": {"on_each_member's_sign": {"agree": 4, "disagree": 0}, "on_each_pair's_order": {"agree": 5, "disagree": 0, "too_close_to_tell": 1}, "mean_difference": -0.135, "mean_absolute_difference_as_percent_of_the_mean_size": 6.5, "mean_absolute_difference_in_changes_between_members_as_percent_of_their_mean_size": 22.9}, "RPBE against r²SCAN": {"on_each_member's_sign": {"agree": 4, "disagree": 0}, "on_each_pair's_order": {"agree": 5, "disagree": 0, "too_close_to_tell": 1}, "mean_difference": -0.245, "mean_absolute_difference_as_percent_of_the_mean_size": 10.6, "mean_absolute_difference_in_changes_between_members_as_percent_of_their_mean_size": 10.0}}}, {"quantity": "segregation energy of the lowest state, in eV (negative where it's bound)", "methods_and_checks": ["r²SCAN forms and saddles in the DFT code, from a learned potential's search, with the other methods as single points on those structures, scaled to their own lattices. They're at 0 K, with one defect in a small periodic cell. Each migration barrier counts from the lowest state in its own cell, so an interface that binds the mover can have a higher one than the crystal and still carry more. A migration barrier leaves out the cost of forming the defect. Antisites weren't sought beside a guest, while one of the host's own defects stands for any small group that was found with that atom less or more. Guests weren't tried inside the liner or cap. This sort missed its lab check, of activation energies along wires' interfaces. Differences between liners or caps were off by 0.39 eV, or 128% of their measured size. Real liners and caps are often amorphous, and ours are crystals. "], "members": [{"member": "the Si vacancy", "note": "For the Si vacancy, at the interface: in r²SCAN, the cell without the defect is magnetic, which may be an artefact.", "r²SCAN": -1.56, "PBEsol": -1.0, "RPBE": -1.17}, {"member": "S in place of Si, with one Si vacancy", "note": "For S in place of Si, with one Si vacancy, at the interface: in r²SCAN, the cell without the defect is magnetic, which may be an artefact.", "r²SCAN": -2.77, "PBEsol": -2.6, "RPBE": -2.46}, {"member": "As in place of Si, with one Si vacancy", "note": "For As in place of Si, with one Si vacancy, at the interface: in r²SCAN, the cell without the defect is magnetic, which may be an artefact.", "r²SCAN": -1.8, "PBEsol": -1.67, "RPBE": -1.56}, {"member": "Sb in place of Si, with one Si vacancy", "note": "For Sb in place of Si, with one Si vacancy, at the interface: in r²SCAN, the cell without the defect is magnetic, which may be an artefact. For Sb in place of Si, with one Si vacancy, at the interface: the final single point at its highest point along [110] is magnetic, which lowers it by 0.07 eV in r²SCAN, and it wasn't relaxed in that state.", "r²SCAN": -1.78, "PBEsol": -1.64, "RPBE": -1.62}], "agreement": {"margin": 0.05, "all methods": {"on_each_member's_sign": {"agree": 4, "disagree": 0}, "on_each_pair's_order": {"agree": 5, "disagree": 0, "too_close_to_tell": 1}}, "PBEsol against r²SCAN": {"on_each_member's_sign": {"agree": 4, "disagree": 0}, "on_each_pair's_order": {"agree": 5, "disagree": 0, "too_close_to_tell": 1}, "mean_difference": 0.25, "mean_absolute_difference_as_percent_of_the_mean_size": 12.6, "mean_absolute_difference_in_changes_between_members_as_percent_of_their_mean_size": 36.2}, "RPBE against r²SCAN": {"on_each_member's_sign": {"agree": 4, "disagree": 0}, "on_each_pair's_order": {"agree": 5, "disagree": 0, "too_close_to_tell": 1}, "mean_difference": 0.275, "mean_absolute_difference_as_percent_of_the_mean_size": 13.9, "mean_absolute_difference_in_changes_between_members_as_percent_of_their_mean_size": 20.8}}}, {"quantity": "migration barrier in the easiest direction less the perfect crystal's, in eV", "methods_and_checks": ["r²SCAN forms and saddles in the DFT code, from a learned potential's search, with the other methods as single points on those structures, scaled to their own lattices. They're at 0 K, with one defect in a small periodic cell. Each migration barrier counts from the lowest state in its own cell, so an interface that binds the mover can have a higher one than the crystal and still carry more. A migration barrier leaves out the cost of forming the defect. Antisites weren't sought beside a guest, while one of the host's own defects stands for any small group that was found with that atom less or more. Guests weren't tried inside the liner or cap. This sort missed its lab check, of activation energies along wires' interfaces. Differences between liners or caps were off by 0.39 eV, or 128% of their measured size. Real liners and caps are often amorphous, and ours are crystals."], "members": [{"member": "the Si vacancy", "note": "For the Si vacancy, at the interface: in r²SCAN, the cell without the defect is magnetic, which may be an artefact.", "r²SCAN": 0.45, "PBEsol": -0.2, "RPBE": 0.09}, {"member": "S in place of Si, with one Si vacancy", "note": "For S in place of Si, with one Si vacancy, at the interface: in r²SCAN, the cell without the defect is magnetic, which may be an artefact.", "r²SCAN": 2.54, "PBEsol": 2.44, "RPBE": 2.25}, {"member": "As in place of Si, with one Si vacancy", "note": "For As in place of Si, with one Si vacancy, at the interface: in r²SCAN, the cell without the defect is magnetic, which may be an artefact.", "r²SCAN": 1.79, "PBEsol": 1.7, "RPBE": 1.57}, {"member": "Sb in place of Si, with one Si vacancy", "note": "For Sb in place of Si, with one Si vacancy, at the interface: in r²SCAN, the cell without the defect is magnetic, which may be an artefact. For Sb in place of Si, with one Si vacancy, at the interface: the final single point at its highest point along [110] is magnetic, which lowers it by 0.07 eV in r²SCAN, and it wasn't relaxed in that state.", "r²SCAN": 1.58, "PBEsol": 1.49, "RPBE": 1.45}], "agreement": {"margin": 0.05, "all methods": {"on_each_member's_sign": {"agree": 3, "disagree": 1}, "on_each_pair's_order": {"agree": 6, "disagree": 0}}, "PBEsol against r²SCAN": {"on_each_member's_sign": {"agree": 3, "disagree": 1}, "on_each_pair's_order": {"agree": 6, "disagree": 0}, "mean_difference": -0.233, "mean_absolute_difference_as_percent_of_the_mean_size": 14.6, "mean_absolute_difference_in_changes_between_members_as_percent_of_their_mean_size": 26.1}, "RPBE against r²SCAN": {"on_each_member's_sign": {"agree": 4, "disagree": 0}, "on_each_pair's_order": {"agree": 6, "disagree": 0}, "mean_difference": -0.25, "mean_absolute_difference_as_percent_of_the_mean_size": 15.7, "mean_absolute_difference_in_changes_between_members_as_percent_of_their_mean_size": 11.7}}}, {"quantity": "activation energy of that mover's dilute flux in the easiest direction less the perfect crystal's, in eV (with the segregation energy counted)", "methods_and_checks": ["r²SCAN forms and saddles in the DFT code, from a learned potential's search, with the other methods as single points on those structures, scaled to their own lattices. They're at 0 K, with one defect in a small periodic cell. Each migration barrier counts from the lowest state in its own cell, so an interface that binds the mover can have a higher one than the crystal and still carry more. A migration barrier leaves out the cost of forming the defect. Antisites weren't sought beside a guest, while one of the host's own defects stands for any small group that was found with that atom less or more. Guests weren't tried inside the liner or cap. This sort missed its lab check, of activation energies along wires' interfaces. Differences between liners or caps were off by 0.39 eV, or 128% of their measured size. Real liners and caps are often amorphous, and ours are crystals. "], "members": [{"member": "the Si vacancy", "note": "For the Si vacancy, at the interface: in r²SCAN, the cell without the defect is magnetic, which may be an artefact.", "r²SCAN": -1.11, "PBEsol": -1.2, "RPBE": -1.09}, {"member": "S in place of Si, with one Si vacancy", "note": "For S in place of Si, with one Si vacancy, at the interface: in r²SCAN, the cell without the defect is magnetic, which may be an artefact.", "r²SCAN": -0.22, "PBEsol": -0.16, "RPBE": -0.21}, {"member": "As in place of Si, with one Si vacancy", "note": "For As in place of Si, with one Si vacancy, at the interface: in r²SCAN, the cell without the defect is magnetic, which may be an artefact.", "r²SCAN": -0.01, "PBEsol": 0.04, "RPBE": 0.02}, {"member": "Sb in place of Si, with one Si vacancy", "note": "For Sb in place of Si, with one Si vacancy, at the interface: in r²SCAN, the cell without the defect is magnetic, which may be an artefact. For Sb in place of Si, with one Si vacancy, at the interface: the final single point at its highest point along [110] is magnetic, which lowers it by 0.07 eV in r²SCAN, and it wasn't relaxed in that state.", "r²SCAN": -0.21, "PBEsol": -0.16, "RPBE": -0.17}], "agreement": {"margin": 0.05, "all methods": {"on_each_member's_sign": {"agree": 3, "disagree": 0, "too_close_to_tell": 1}, "on_each_pair's_order": {"agree": 5, "disagree": 0, "too_close_to_tell": 1}}, "PBEsol against r²SCAN": {"on_each_member's_sign": {"agree": 3, "disagree": 0, "too_close_to_tell": 1}, "on_each_pair's_order": {"agree": 5, "disagree": 0, "too_close_to_tell": 1}, "mean_difference": 0.0175, "mean_absolute_difference_as_percent_of_the_mean_size": 16.1, "mean_absolute_difference_in_changes_between_members_as_percent_of_their_mean_size": 13.6}, "RPBE against r²SCAN": {"on_each_member's_sign": {"agree": 3, "disagree": 0, "too_close_to_tell": 1}, "on_each_pair's_order": {"agree": 5, "disagree": 0, "too_close_to_tell": 1}, "mean_difference": 0.025, "mean_absolute_difference_as_percent_of_the_mean_size": 6.5, "mean_absolute_difference_in_changes_between_members_as_percent_of_their_mean_size": 3.0}}}]}